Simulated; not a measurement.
{"formula": "Nb12RuAu3", "space_group": "Pmmm", "property": "Bader charges", "method": {"name": "r²SCAN, with Bader's analysis of the density", "program": "our DFT code", "known_error": "In our tests on over 100 crystals, our DFT code's and VASP's mean charges of an element differed by 0.01 e in the median, and by about 0.3 e at most, in perchlorates, where our DFT code's match a calculation with all the electrons."}, "notes": ["A Bader charge is not an oxidation state: in a salt it's usually smaller, and in an alloy it also counts how the atoms share the space.", "Our own script averages the atoms' charges, and gives any maximum of the density on a bond between two like atoms of a non-metal or metalloid to those atoms.", "Electrons between the atoms, as in an electride, count as an atom's unless the density has a maximum there.", "The values leave out spin–orbit coupling."], "values": {"mean_charges_e": {"Nb": 0.6, "Ru": -1.7, "Au": -1.82}, "mean_basin_volumes_Å3": {"Nb": 15.9, "Ru": 21.4, "Au": 22.8}}, "structure": {"cell": {"a": 5.195, "b": 5.202, "c": 10.4}, "sites": [["Nb", "2i", 0.2562, 0, 0], ["Nb", "2j", 0.2497, 0, 0.5], ["Nb", "2r", 0, 0.5, 0.1213], ["Nb", "2r", 0, 0.5, 0.3744], ["Nb", "4v", 0.5, 0.2544, 0.2455], ["Ru", "1f", 0.5, 0.5, 0], ["Au", "1h", 0.5, 0.5, 0.5], ["Au", "2q", 0, 0, 0.2491]], "relaxed_in": "r²SCAN", "starting_structure": "a guess, made by putting other elements into another crystal's structure, and relaxing or resizing it with learned potentials"}, "ground_state": {"method": "r²SCAN", "program": "our DFT code", "energy_above_hull_meV_per_atom": 2, "magnetic_order": "none"}, "run_times": {"this_property": ["Our DFT code, r²SCAN single point with Bader charges (16 atoms, 320 k-points): 20 s on 16 vCPUs (AMD EPYC)."]}}